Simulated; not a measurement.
{"property": "segregation of a dopant, solute or vacancy to a planar fault", "host": "InN", "host_structure": "wurtzite", "fault": "inversion domain boundary of the type IDB* on (1 0 -1 0)", "guest": "As on a site of N, neutral", "series": ["Guests on sites of N at the inversion domain boundary of the type IDB* on (1 0 -1 0) in wurtzite InN"], "definition": "A segregation energy is that of the cell with the guest at a site, less that with it at the reference, 8.2 Å from the fault's middle. A negative one means that the fault binds the guest. The two elements change places across the boundary, and one side is shifted by c/2, so that as built no like atoms bond. The record is for this charge alone, which needn't be the stable one.", "method": "r²SCAN, with plane waves and PAW, in a fixed periodic cell of 288 sites, in which the faults lie 18 Å apart and the guest 10.6 Å from its images. The learned potential PET-MAD, which knows no charge, relaxed 24 starts, with the guest or its neighbours pushed off each site. r²SCAN relaxed every atom, from each ideal site, shaken and without symmetry. The plane waves faded out smoothly about a cutoff of 510 eV, with Gaussian smearing of 0.01 eV, and energies are taken to zero width. The k-mesh was 2×2×1, shifted off Γ. The DFT code's search for lower electronic states ran on each final structure, and included magnetic ones. HSE06 and PBEsol repeated the main sites as single points on r²SCAN's structures, at 480 and 480 eV. The structures were scaled by 0.998 for PBEsol, which brings the pure host to that functional's own volume. There is no spin–orbit coupling, and no vibration or temperature. Neighbours are listed out to 2.64 Å, or to 1.22 times the nearest one's distance if that is more.", "known_errors": "No segregation energy has been checked against a measurement. Wider or longer cells moved ten guests' energies by 0.003 eV (3%) on average, and at most by 0.019. A search with about three times the starts, and harder shakes, changed one of 32 cases drawn at random by over 0.01 eV: an interstitial H, by 0.08. None of those guests had a lone pair.", "segregation_energy_on_the_site_nearest_the_fault's_middle_eV": {"r2SCAN": 0.106, "HSE06": 0.144, "PBEsol": 0.093}, "agreement": "The methods agree on the sign. They span 0.051, or 45% of their mean size.", "lowest_site_near_the_fault": {"height_ang": -4.13, "segregation_energy_eV": {"r2SCAN": -0.012, "HSE06": -0.014, "PBEsol": -0.011}}, "sites": [{"height_ang": -1.08, "segregation_energy_eV": {"r2SCAN": 0.106, "HSE06": 0.144, "PBEsol": 0.093}, "r2SCAN": {"without_the_guest": {"neighbours_ang": "2 In at 2.141, 1 In at 2.161, 1 In at 2.207", "bader_charge_e": -1.56}, "neighbours_ang": "2 In at 2.473, 1 In at 2.492, 1 In at 2.592", "move_off_the_site_ang": 0.26, "bader_charge_e": -1.06, "gap_on_a_mesh_that_misses_the_band_edges_eV": 1.2}}, {"height_ang": -2.08, "segregation_energy_eV": {"r2SCAN": 0.08, "HSE06": 0.088, "PBEsol": 0.081}, "r2SCAN": {"without_the_guest": {"neighbours_ang": "2 In at 2.145, 2 In at 2.166", "bader_charge_e": -1.55}, "neighbours_ang": "2 In at 2.473, 2 In at 2.503", "move_off_the_site_ang": 0.06, "bader_charge_e": -1.0, "gap_on_a_mesh_that_misses_the_band_edges_eV": 1.25}}, {"height_ang": -4.13, "segregation_energy_eV": {"r2SCAN": -0.012, "HSE06": -0.014, "PBEsol": -0.011}, "r2SCAN": {"without_the_guest": {"neighbours_ang": "2 In at 2.160, 2 In at 2.167", "bader_charge_e": -1.55}, "neighbours_ang": "2 In at 2.487, 2 In at 2.506", "move_off_the_site_ang": 0.05, "bader_charge_e": -1.02, "gap_on_a_mesh_that_misses_the_band_edges_eV": 1.26}}, {"height_ang": -5.15, "segregation_energy_eV": {"r2SCAN": 0.002}, "r2SCAN": {"without_the_guest": {"neighbours_ang": "3 In at 2.160, 1 In at 2.171", "bader_charge_e": -1.55}, "neighbours_ang": "2 In at 2.487, 1 In at 2.496, 1 In at 2.509", "move_off_the_site_ang": 0.05, "bader_charge_e": -1.01, "gap_on_a_mesh_that_misses_the_band_edges_eV": 1.28}}, {"height_ang": -7.2, "segregation_energy_eV": {"r2SCAN": -0.002}, "r2SCAN": {"without_the_guest": {"neighbours_ang": "3 In at 2.162, 1 In at 2.170", "bader_charge_e": -1.55}, "neighbours_ang": "2 In at 2.487, 1 In at 2.495, 1 In at 2.509", "move_off_the_site_ang": 0.04, "bader_charge_e": -1.01, "gap_on_a_mesh_that_misses_the_band_edges_eV": 1.27}}, {"height_ang": -8.22, "role": "the reference", "stands_at_eV": 0.0, "r2SCAN": {"without_the_guest": {"neighbours_ang": "3 In at 2.161, 1 In at 2.171", "bader_charge_e": -1.55}, "neighbours_ang": "2 In at 2.487, 1 In at 2.494, 1 In at 2.509", "move_off_the_site_ang": 0.04, "bader_charge_e": -1.01, "gap_on_a_mesh_that_misses_the_band_edges_eV": 1.28}}], "relaxation_volume_at_the_reference_from_the_cell's_pressure_r2SCAN_ang3": 18.9, "clean_fault_r2SCAN": {"energy_mJ_per_m2": 209, "expansion_along_the_normal_ang": 0.058, "volume_for_each_site_ang3": 15.64}, "perfect_crystal_r2SCAN": {"space_group": "P6_3mc (186)", "unstrained_cell_to_which_the_indices_refer": {"a_ang": 3.548, "b_ang": 3.548, "c_ang": 5.722, "alpha": 90.0, "beta": 90.0, "gamma": 120.0}, "bulk_modulus_at_fixed_shape_and_sites_GPa": 140, "unstrained_gap_eV": 0.08}, "structures_r2SCAN": {"about": "The atoms are those nearest the guest, in Å from it, with z along the fault's normal.", "cell_ang": [[10.643, 0.0, 0.0], [0.0, 11.444, 0.0], [0.0, 0.0, 36.984]], "at_a_height_of_-1.08_ang": ["As 0.000 0.000 0.000", "In -2.050 -0.566 -1.262", "In 2.050 -0.566 -1.262", "In 0.000 0.366 2.465", "In 0.000 2.592 -0.022", "In 0.000 -3.187 -0.104", "N 0.000 2.546 2.166", "N -1.836 -2.714 -1.161", "N 1.836 -2.714 -1.161", "N 3.604 0.258 -0.075", "N -3.604 0.258 -0.075", "N -1.823 0.239 -3.235", "N 1.823 0.239 -3.235", "N -1.830 -0.421 3.219", "N 1.830 -0.421 3.219", "N -1.778 3.171 -1.087", "N 1.778 3.171 -1.087", "N 0.000 -3.268 2.073"], "at_the_reference": ["As 0.000 0.000 0.000", "In 2.004 -0.839 1.210", "In -2.004 -0.839 1.210", "In 0.001 -0.842 -2.348", "In 0.001 2.509 0.025", "In 0.000 -3.521 0.022", "N 3.599 -0.028 0.026", "N -3.599 -0.028 0.026", "N 0.001 2.940 -2.088", "N -1.819 2.943 1.087", "N 1.821 2.944 1.087", "N -1.817 -0.035 -3.160", "N 1.819 -0.035 -3.160", "N 0.001 -2.990 -2.093", "N 1.819 -2.989 1.091", "N -1.818 -2.989 1.091", "N 1.825 -0.031 3.195", "N -1.825 -0.031 3.195"]}, "run_times": ["r²SCAN relaxation of the perfect crystal, in the DFT code (4 atoms): 14 s on 8 vCPUs (AMD EPYC).", "a search of a boundary's structures on the learned potential PET-MAD (48 atoms): 53 s on 16 vCPUs (AMD EPYC).", "r²SCAN relaxation of a fault, with single points of it and of the perfect crystal, in the DFT code (48 atoms): 321 s on 16 vCPUs (AMD EPYC).", "a search of a guest's sites and forms on the learned potential PET-MAD (288 atoms): 180 s on 16 vCPUs (Intel Xeon).", "r²SCAN runs of the wide cell without a guest, in the DFT code, 2 runs (288 atoms): 25 to 540 s each on 16 vCPUs (AMD EPYC, Intel Xeon).", "r²SCAN relaxation and single point of a guest at one site, in the DFT code, 2 runs (288 atoms): 1,233 to 1,591 s each on 32 vCPUs (AMD EPYC, Intel Xeon).", "r²SCAN relaxation and single point of a guest at one site, in the DFT code, 4 runs (288 atoms): 737 to 1,798 s each on 16 vCPUs (AMD EPYC, Intel Xeon).", "HSE06 single points on r²SCAN's structures, in the DFT code (288 atoms): 207 s on one H100.", "PBEsol search for the perfect crystal's volume, in the DFT code (4 atoms): 5 s on 8 vCPUs (AMD EPYC).", "PBEsol single points on r²SCAN's structures, in the DFT code, 2 runs (288 atoms): 17 to 18 s each on one H100.", "PBEsol single points on r²SCAN's structures, in the DFT code, 2 runs (288 atoms): 433 to 1,194 s each on 16 vCPUs (AMD EPYC 9755, Intel Xeon 6975P-C)."]}